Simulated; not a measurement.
{"formula": "MgBr2·H2O", "space_group": "Pnma", "property": "band gap", "method": {"name": "HSE06, without phonons or spin–orbit coupling, but for the values that name the coupling", "program": "dft", "known_error": "In our tests on crystals other than halides to which it gave 4 to 6 eV, HSE06 missed 14 measured band gaps by 0.4 eV on average, nearly always too narrow, and 28 edges of absorption by as much, either way."}, "notes": ["The change that spin–orbit coupling makes to the gap is from HSE06 made self-consistent with it."], "values": {"band_gap_eV": 5.77, "gap_type": "direct", "valence_top_at": "Γ", "conduction_bottom_at": "Γ", "least_direct_gap_eV": 5.77, "band_gap_with_spin_orbit_eV": 5.62, "least_direct_gap_with_spin_orbit_eV": 5.62}, "structure": {"cell": {"a": 9.255, "b": 3.833, "c": 11.665}, "sites": [["Mg", "4c", 0.1844, 0.25, 0.0247], ["O", "4c", 0.3266, 0.25, 0.1536], ["H", "4c", 0.3023, 0.25, 0.2348], ["H", "4c", 0.4311, 0.25, 0.1458], ["Br", "4c", 0.1784, 0.25, 0.4124], ["Br", "4c", 0.4711, 0.25, 0.6336]], "relaxed_in": "r²SCAN+rVV10", "starting_structure": "a guess, made by putting other elements into another crystal's structure, and relaxing or resizing it with learned potentials"}, "ground_state": {"method": "r²SCAN+rVV10", "program": "dft", "energy_above_hull_meV_per_atom": 0, "band_gap_eV": 5.2, "magnetic_order": "none"}, "run_times": {"this_property": ["HSE06 single point with band energies (24 atoms, 12 k-points, bands at 4 k-points): 14 s on 16 vCPUs (AMD EPYC).", "r²SCAN+SOC single point with band energies (24 atoms, 16 k-points, with a search for the band edges over many further k-points): 16 s on 16 vCPUs (AMD EPYC).", "HSE06+SOC single point (24 atoms, 12 k-points): 57 s on 16 vCPUs (AMD EPYC).", "r²SCAN single point (24 atoms, 24 k-points): 14 s on 4 vCPUs (AMD EPYC).", "r²SCAN single point (24 atoms, 96 k-points): 9 s on 16 vCPUs (AMD EPYC).", "r²SCAN single point with band energies (24 atoms, 24 k-points, bands at 66 k-points): 11 s on 16 vCPUs (AMD EPYC).", "r²SCAN single point with band energies (24 atoms, 24 k-points, bands at 4 k-points): 10 s on 4 vCPUs (AMD EPYC).", "Together these used 30 vCPU-minutes."]}}